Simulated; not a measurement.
{"series": "Adsorption of pyridine on H-ended (100) faces", "what_changes": "the semiconductor", "about": "These values are gathered from the members' own records, and the series may have further members that aren't given here. A pair of members is compared in the methods that have both. The methods disagree on it if two put it in opposite orders, each by more than any stated margin, and it's otherwise too close to tell if one is within that margin. Signs are counted likewise. A percentage is null where the mean size is within the margin. Agreement between methods doesn't show that they're right.", "quantities": [{"quantity": "adsorption energy, in eV", "methods_and_checks": ["Plane-wave PAW DFT, with one adsorbate in a periodic slab's cell. A learned potential proposed the poses, r²SCAN+rVV10 relaxed the best, and the other functionals took its lowest structure, which they relaxed again on metals and left as it was elsewhere, so another form may be lower in them. Each value is for the lowest structure found in which the adsorbate stays whole, counted from the clean slab and the free adsorbate, and is negative for binding. A member that reacted in every start, or in effect in its lowest structure, is missing. Reactions weren't searched for and no barrier was calculated, so a member with no remark on a lower product may be only metastable too. Members can also differ in their cell, as each one's coverage shows, and unlike surfaces in their slab's thickness and in how fully they're ended."], "members": [{"member": "diamond(100)-(2×1), with one H on each dimer atom", "note": "1.0 per nm²; no bond to the surface; its class is unchecked against measurements", "r²SCAN+rVV10": -0.41, "rev-vdW-DF2": -0.35, "RPBE-D3": -0.38, "HSE06-D3": -0.42, "ωB97M-V": -0.49}, {"member": "Si(100)-(2×1), with one H on each dimer atom", "note": "0.8 per nm²; no bond to the surface; its class is unchecked against measurements", "r²SCAN+rVV10": -0.3, "rev-vdW-DF2": -0.28, "RPBE-D3": -0.27, "HSE06-D3": -0.34, "ωB97M-V": -0.36}, {"member": "Si₀.₅Ge₀.₅(100)-(2×1), with one H on each dimer atom", "note": "0.8 per nm²; no bond to the surface; its class is unchecked against measurements", "r²SCAN+rVV10": -0.32, "rev-vdW-DF2": -0.29, "RPBE-D3": -0.29, "HSE06-D3": -0.37, "ωB97M-V": -0.38}, {"member": "Ge(100)-(2×1), with one H on each dimer atom", "note": "0.8 per nm²; no bond to the surface; its class is unchecked against measurements", "r²SCAN+rVV10": -0.3, "rev-vdW-DF2": -0.26, "RPBE-D3": -0.28, "HSE06-D3": -0.35, "ωB97M-V": -0.36}, {"member": "GaAs(100)-(2×2), ending in As dimers with one H each", "note": "0.8 per nm²; no bond to the surface; its class is unchecked against measurements", "r²SCAN+rVV10": -0.49, "rev-vdW-DF2": -0.43, "RPBE-D3": -0.44, "HSE06-D3": -0.61, "ωB97M-V": -0.57}, {"member": "InP(100)-(2×2), ending in P dimers with one H each", "note": "0.7 per nm²; N partly bonded to the surface's In at 2.58 Å; its class is unchecked against measurements", "r²SCAN+rVV10": -0.72, "rev-vdW-DF2": -0.61, "RPBE-D3": -0.56, "HSE06-D3": -0.79, "ωB97M-V": -0.77}], "agreement": {"margin": 0.05, "all methods": {"on_each_member's_sign": {"agree": 6, "disagree": 0}, "on_each_pair's_order": {"agree": 11, "disagree": 0, "too_close_to_tell": 4}}, "rev-vdW-DF2 against r²SCAN+rVV10": {"on_each_member's_sign": {"agree": 6, "disagree": 0}, "on_each_pair's_order": {"agree": 12, "disagree": 0, "too_close_to_tell": 3}, "mean_difference": 0.0533, "mean_absolute_difference_as_percent_of_the_mean_size": 12.6, "mean_absolute_difference_in_changes_between_members_as_percent_of_their_mean_size": 20.3}, "RPBE-D3 against r²SCAN+rVV10": {"on_each_member's_sign": {"agree": 6, "disagree": 0}, "on_each_pair's_order": {"agree": 12, "disagree": 0, "too_close_to_tell": 3}, "mean_difference": 0.0533, "mean_absolute_difference_as_percent_of_the_mean_size": 12.6, "mean_absolute_difference_in_changes_between_members_as_percent_of_their_mean_size": 27.5}, "HSE06-D3 against r²SCAN+rVV10": {"on_each_member's_sign": {"agree": 6, "disagree": 0}, "on_each_pair's_order": {"agree": 11, "disagree": 0, "too_close_to_tell": 4}, "mean_difference": -0.0567, "mean_absolute_difference_as_percent_of_the_mean_size": 13.4, "mean_absolute_difference_in_changes_between_members_as_percent_of_their_mean_size": 23.2}, "ωB97M-V against r²SCAN+rVV10": {"on_each_member's_sign": {"agree": 6, "disagree": 0}, "on_each_pair's_order": {"agree": 12, "disagree": 0, "too_close_to_tell": 3}, "mean_difference": -0.065, "mean_absolute_difference_as_percent_of_the_mean_size": 15.4, "mean_absolute_difference_in_changes_between_members_as_percent_of_their_mean_size": 7.6}}}]}